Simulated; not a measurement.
{"property": "local vibrational modes of a defect", "host": "zinc-blende InP", "formula": "InP", "defect": "Cd on a site of In paired with O on a site of P", "symbol": "Cd_In–O_P", "charge": "0", "space_group_of_the_host": "F-43m", "series": ["Local modes of O on a site of P paired with another defect, in zinc-blende InP", "Local modes of Cd_In–O_P in zinc-blende InP, by charge", "Local modes of Cd_In–O_P(0) across hosts"], "method": "Every value is calculated by DFT, and not measured, in the plane-wave PAW program VASP 6.6.1, and is in the meta-GGA r²SCAN unless it's under another method's name. The cell has 64 sites, on the lattice of r²SCAN in our DFT code, with a shifted 2×2×2 k-mesh, a cutoff of 500 eV and the PAW files Cd_GW, In_d, O_GW_new and P_GW. Each run began with a rough one in PBEsol. The form and spin that it starts from were the lowest at this charge in HSE06, in a search of many sites, shapes and spins in our DFT code, on an earlier build, in which this charge is stable for some Fermi levels. That leaves out states whose carrier spreads into the host's bands. Such a search misses a lower form in about 4% of cases. r²SCAN relaxed that start, and moved the light atom (O#1) by ±0.02 Å along three axes. The other force constants began as the perfect supercell's in r²SCAN, with guessed springs for new bonds. Those that a local mode needs were then calculated, by further moves along it, until at least 95% of it lay along calculated moves. That analysis is by our own code. To compare methods, r²SCAN, the screened hybrid HSE06 and the GGAs PBEsol and RPBE were each set to relax the defect in a cell of 64 sites with one k-point, and to move it there along the highest of those modes, up to three (only the highest of a degenerate set), allowing for a small change in their shape. All keep that one lattice. Each method's own would change its values. There is no dispersion term, spin–orbit coupling, temperature or zero-point expansion of the lattice.", "lab_check": "For modes of heavier atoms, r²SCAN passed a check against 45 measured lines in semiconductors, with none in an oxide. It found no mode for one. Its harmonic values of the rest were 2.0% off on average and 9% at worst, and its changes between defects in one host were 8% off, with the right sign in 269 of the 270 that were over 3%. HSE06 was about 2% off, and PBEsol and RPBE 3 to 4% too low. Over both H and heavier atoms, 45 isotope shifts were 4.6% off. Most of the measured lines were read in abstracts, reviews and tables, and no mode in a gap of the host's bands was among them.", "known_error": "No larger cell was tried in this host. In silicon, a cell of this size with this k-mesh mostly gave wavenumbers up to 3% lower than one of 216 sites, and another structure for H beside Pt or Ag. Harder PAW files at 950 eV changed 115 defects' modes by 0.5% on average and 7% at most. Moving every atom changed three defects' by at most 0.2%. A mode near a band's edge can count as local in one cell and not in another, and one can be missed if it's weakly localised, above all in a gap, or if it lies mostly on a displaced neighbour. Under 1,000 cm⁻¹ HSE06's values, which come from its forces, are now and then rough. ", "definitions": "A local mode here lies outside the perfect crystal's phonon bands (over 1% above their top, or in a gap and 2.5% clear of them), and has at least 30% of its kinetic energy on the light atoms and their neighbours. The defect's other atoms may have modes of their own, which are given apart, and only where they were calculated and lie over 2% above the bands. The point group is that of the atoms within about 3 Å of the defect, to 0.05 Å. Modes that it makes degenerate are given as one, at their mean, since the cell's shape and its k-points can split them, and can lower the point group too. Wavenumbers are harmonic unless they're called anharmonic, and are for each element's commonest isotope. Whether a mode shows in infrared absorption or Raman scattering isn't calculated. A light atom's force constants and own wavenumbers are with every other atom held, along its three principal axes, and aren't lines of a spectrum. Its quartiles are those of the wavenumbers among which its kinetic energy along that axis is shared once all atoms move. Inside the host's bands these are rough, since they rest mostly on the perfect crystal's force constants, and are no sharp lines. A small v is a vacancy.", "notes": ["In the search r²SCAN preferred a somewhat different structure, so in r²SCAN this one may be metastable.", "In the run with a net spin of 2 μB the energy stopped changing before the density was self-consistent, so that energy is rough."], "structure_in_r²SCAN": {"shape": "One Cd lies 0.30 Å from a 4-fold site of In, with 3 P at 2.51 Å. One O lies 0.42 Å from a 4-fold site of P, with 3 In at 2.21 Å. Those two atoms are 3.28 Å apart.", "point_group": "C3v", "atoms_Å": {"O#1": "0.000 0.000 0.000", "In#2": "-1.135 -1.135 -1.525", "In#3": "-1.135 1.525 1.136", "In#4": "1.526 -1.135 1.135", "Cd#5": "1.894 1.892 -1.892"}, "largest_force_left_eV/Å": 0.007}, "electrons_in_r²SCAN": {"net_spin_μB": 0, "least_gap_within_one_spin_at_the_k_point_eV": 1.42, "energies_of_other_net_spins_above_it_unrelaxed_with_64_sites_and_one_k_point_eV": {"2 μB": 1.58}}, "top_of_the_host's_phonon_bands_in_r²SCAN": "341 cm⁻¹, from the force constants of a perfect cell of 216 sites. Those lack the long-range field of the longest longitudinal optical waves, which may lie higher, or in a gap. Without that field a gap among the optical bands can also close, and a mode in it then isn't listed.", "local_modes": [{"r²SCAN_wavenumber_cm⁻¹": 389, "degeneracy": 2, "split_in_this_cell_into_cm⁻¹": [389, 389], "lies": "14% above the host's phonon bands", "shares_of_its_kinetic_energy": {"O#1": 0.9}, "isotopes_in_r²SCAN": [{"change": "¹⁸O in place of ¹⁶O at O#1", "wavenumber_cm⁻¹": 369, "shift_cm⁻¹": -19.7}], "by_method_with_64_sites_and_one_k_point_cm⁻¹": {"r²SCAN": 391, "HSE06": 400, "PBEsol": 384, "RPBE": 361}, "methods'_range_as_%_of_their_mean": 10.2}, {"r²SCAN_wavenumber_cm⁻¹": 227, "degeneracy": 1, "lies": "in the gap between the host's phonon bands, from 179 to 295 cm⁻¹", "shares_of_its_kinetic_energy": {"O#1": 0.78, "In#3": 0.05, "In#4": 0.05, "In#2": 0.05}, "moves_for_a_longest_of_1": {"O#1": "0.58 0.58 -0.58", "In#2": "-0.07 -0.07 -0.02", "In#3": "-0.07 0.02 0.07", "In#4": "0.02 -0.07 0.07"}, "changes_of_bonds_with_those_moves": {"O#1–In#2": 0.27, "O#1–In#3": 0.27, "O#1–In#4": 0.27}, "direction_of_O#1's_move": "0° from a ⟨111⟩ direction", "isotopes_in_r²SCAN": [{"change": "¹⁸O in place of ¹⁶O at O#1", "wavenumber_cm⁻¹": 217, "shift_cm⁻¹": -10.0}], "by_method_with_64_sites_and_one_k_point_cm⁻¹": {"r²SCAN": 237, "HSE06": 249, "PBEsol": 215, "RPBE": 222}, "methods'_range_as_%_of_their_mean": 14.7}], "light_atoms_in_r²SCAN": [{"atom": "O#1", "neighbours_Å": {"In#2": 2.214, "In#3": 2.214, "In#4": 2.215}, "principal_axes": [{"axis": "0.15 0.62 0.77", "force_constant_eV/Å²": 8.35, "own_wavenumber_cm⁻¹": 377, "quartiles_cm⁻¹": [390, 390, 390]}, {"axis": "0.80 -0.53 0.27", "force_constant_eV/Å²": 8.33, "own_wavenumber_cm⁻¹": 376, "quartiles_cm⁻¹": [390, 390, 390]}, {"axis": "0.58 0.58 -0.58", "force_constant_eV/Å²": 2.78, "own_wavenumber_cm⁻¹": 217, "quartiles_cm⁻¹": [230, 230, 230]}]}], "bonds_by_method_with_64_sites_and_one_k_point_Å": {"mean from O#1 to In#2, In#3 and In#4": {"r²SCAN": 2.213, "HSE06": 2.203, "PBEsol": 2.207, "RPBE": 2.251}}, "host_crystal": {"primitive_cell_Å": ["2.9534 -2.9534 0.0000", "-2.9534 0.0000 -2.9533", "2.9534 2.9534 0.0000"], "supercell_matrices": {"64 sites": [[-2, -4, -2], [-2, 0, 2], [-2, 0, -2]]}}, "run_times": ["r²SCAN relaxation, force constants and local modes, in VASP, in the small cell, on a 2×2×2 k-mesh (64 atoms): 5,826 s on 32 vCPUs (AMD EPYC).", "r²SCAN relaxation and displacements, in VASP, in the small cell (64 atoms): 1,782 s on 16 vCPUs (AMD EPYC).", "HSE06 relaxation and displacements, in VASP, in the small cell (64 atoms): 3,577 s on 32 vCPUs (AMD EPYC).", "PBEsol relaxation and displacements, in VASP, in the small cell (64 atoms): 452 s on 16 vCPUs (AMD EPYC).", "RPBE relaxation and displacements, in VASP, in the small cell (64 atoms): 471 s on 16 vCPUs (AMD EPYC).", "r²SCAN single point at another spin, in VASP, in the small cell (64 atoms): 316 s on 16 vCPUs (AMD EPYC)."]}